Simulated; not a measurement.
{"film": "amorphous Ga–Zn oxide (Ga:Zn = 1:2)", "defect": "one H in an oxygen vacancy", "series": "Single H atoms in oxygen vacancies in amorphous Ga–Zn oxide (Ga:Zn = 1:2), from site to site", "method": "Plane-wave PAW DFT in our DFT code, at the one k-point (¼, ¼, ¼) and at the film's own fixed lattice. r²SCAN found the structures, with the middle of a smooth cutoff at 330 eV in the searches and then at 540 eV. HSE06, DD-PBE0 and HISS are single points at those structures, at 510 eV. DD-PBE0 has 1/ε∞ = 0.302 of exact exchange, by the film's calculated ε∞, and HISS is a double range-separated hybrid. An even number of electrons was relaxed without spin, and then tested for a lower magnetic state in r²SCAN, but in the hybrids only at saddles with a narrow gap. \"HSE06, relaxed\" is no single point, but has each structure converged again in HSE06. At each charge DFT relaxed starting structures about the site, and for a full shell that stayed there a learned potential proposed more. The lowest form at the site was taken, which needn't be the lowest in the cell. Where hops were searched, it then settled, step by step, into any lower minimum that it reaches with its electrons kept, either over less than 0.2 eV or, if that minimum is no hop away, by a way no higher than its lowest hop. Values are for the settled form unless they say otherwise. Only forms with the H on metal were searched, and a hydroxyl beside trapped electrons may lie lower. Further electrons count as the defect's if a metal within 4.2 Å of the H has a good share of them, so their trap may be a new bond beside it. Some starts at −1 moved metals or an O by 1 to 3 Å to make room for one, and how fast such a form arises is unknown. The learned potential followed up only the first round of those starts, and only where that gave a new or lower form. A hop moves an O or H by over 1.5 Å to another site, or changes what an H is bonded to. It keeps any trapped electrons at every minimum and saddle on its way, and in r²SCAN has a barrier back of at least 0.15 eV. Its barrier is r²SCAN's highest saddle over the start, with no zero-point energy or correction for images. Where it has several, those within 0.1 eV of that one were tested too, and some lower ones, as where its prefactor is large. Its rate adds the waiting time over any of them that lengthens the wait by a quarter or more in some method. An untested one may still be the slowest. A rate is along that one way, and counts no time in any minimum but the start. A hop's end may fall further. A single hop may be undone, so these aren't the activation energies of diffusion. Climbing-image nudged elastic bands (NEBs) ran towards the likeliest neighbouring minima. A saddle was sought at each hump, and any that converged was relaxed down both sides, until saddles, or NEBs with no hump, joined the two ends, or a few rounds had run. The lowest hops found are given, with each sort of end in turn. Rates are from harmonic transition-state theory with quantum modes and no thermal expansion, times Skodje and Truhlar's tunnelling factor for a parabolic barrier. A prefactor is one saddle's rate divided by exp(−barrier/kT), so it includes the zero-point energy, which the barrier leaves out. Every method's rate has r²SCAN's prefactor, in which any other mode within 15 cm⁻¹ of zero counts as 15. The modes are the whole cell's, at the lower cutoff. Structures and charges are r²SCAN's. In, Ga and Zn count as bonded to O within 2.65, 2.35 and 2.5 Å, and to H within 2.45, 2.2 and 2.25. A bond to O is broken or made if it passes that by 0.15 Å on both sides. Coordinates are in Å from the O, the vacant site, the H or the middle of two H.", "film's_making": "The film is modelled by 7 cubic, periodic and stoichiometric cells of 156 atoms, with no surface and no hydrogen of their own. A learned potential cooled each from a melt, at 30 K/ps from 1,900 to 700 K, at no pressure. Most compositions were cooled more slowly, but those like this one then tend to crystallise. 1 more of this film's cells was dropped for beginning to crystallise. r²SCAN relaxed the cells to zero pressure, though a cube keeps a shear stress of about 1 GPa, and aged them: it put a vacancy (neutral, and +2) or a proton at each O, or a hydride beside each metal atom, relaxed, undid that and relaxed again, and kept any form that was over 0.04 eV lower with no O–O or metal–metal bond. A wider search can still find lower ones. A sputtered or ALD film isn't made so, and its structure may differ.", "known_errors": "At 34 sites r²SCAN's search was repeated with twice the effort and another seed. Of their 50 lowest barriers, 37 stayed within 0.05 eV. The rest moved by a median of 24%, and three several-fold, mostly as the defect began in another form. At the full cutoff and with opposite finite differences, 12 hops' r²SCAN prefactors moved by 0.08 of a decade (root mean square; 20%), but the harmonic approximation itself wasn't tested. Converged again in cells eight times as large, in r²SCAN at the lower cutoff, 61 barriers moved by 0.10 eV (root mean square; 12% of their mean), and most where the defect rearranges the film widely. Nine more had saddles whose filled level lay over r²SCAN's conduction edge or within 0.3 eV of it, and at least four of those ionised. Even with their electrons kept at the defect, the nine fell by 25% on average (17% in HSE06 at those structures), and two by over 75%. At the same structures, 31 r²SCAN barriers differed in VASP by 0.05 eV (root mean square; 6%). Against the RPA at the same structures, 36 barriers of defects with H were on average 12% lower in r²SCAN, and 7 to 8% in HSE06 and DD-PBE0, while HISS's scattered by 12%. For 24 of bare vacancies, the root mean square difference was 5% in HSE06 and DD-PBE0, 10% in r²SCAN and 14% in HISS.", "lab_check": "We found no measured barrier or rate that is known to be this defect's, so these values are unchecked. Models of films' anneals and transistors' drift that were built on like calculations have missed their tests against measurements.", "cell": {"atoms": "Ga24 Zn48 O84", "side_Å": 12.54, "film's_density_g/cm³": 5.14}, "site": "cell 6, site 126 (GaZn3), an O that was chosen at random, apart from its cell's others", "charges": [{"charge": "+1", "start": {"vacant_O_site_in_the_perfect_film": {"its_metals_(and_how_many_O_each_has)": "Ga at 1.85 Å (4 O), Zn at 1.97 Å (4 O), Zn at 2.02 Å (4 O), Zn at 2.12 Å (5 O)", "Bader_charge_e": -1.29, "electron's_potential_energy_over_the_mean_at_O_eV": 0.36}, "hydrogen_is": "H on metal", "hydrogen": [{"nearest_O_Å": 2.555, "its_metals": "Ga at 1.58 Å (3 O), Zn at 2.12 Å (3 O)", "Bader_charge_e": -0.44}]}, "search": "36 relaxations at neighbouring places, 25 NEBs and 34 saddles", "ionising": "It can give electrons to the conduction band, as it becomes a hydroxyl. In r²SCAN the lowest such way found has its top 1.42 eV over the start. That is only an upper bound, and has no rate, since the band lies well over its true edge at this k-point.", "hops": [{"hop": "from H on metal to a hydroxyl", "saddles_on_the_way": 1, "H_moves_Å": [1.88], "film's_change": {"furthest_move": "Zn by 0.68 Å", "move_over_0.5_Å": "3 Zn", "bonds_made": "3 Zn–O"}, "saddle": {"its_unstable_mode_moves_most": "H", "hydrogen": [{"nearest_O_Å": 1.29, "next_O_Å": 2.73, "between_those_O_Å": 3.62, "nearest_O's_metals": "Ga at 1.87 Å (4 O), Zn at 1.98 Å (4 O), Zn at 2.01 Å (4 O)", "Bader_charge_e": 0.12}], "atoms_within_3.5_Å_of_the_moving_H_xyz": "H 0.00 0.00 0.00; O -0.77 0.47 -0.92; Ga 1.60 -0.71 0.20; Zn -2.28 -0.70 -0.30; Zn 0.18 -0.44 -2.40; O 2.51 0.94 0.53; O -2.21 -0.18 1.61; Ga -1.05 2.31 -1.04; O 1.86 -1.23 -1.64; Zn -0.60 -0.49 2.78; Zn 1.45 1.83 1.95; O -0.33 1.52 2.94; O 2.29 -2.31 0.98; O -2.17 -2.65 -0.33", "imaginary_wavenumber_cm⁻¹": 1208}, "end": {"hydrogen_is": "a hydroxyl", "hydrogen": [{"nearest_O_Å": 1.009, "next_O_Å": 2.67, "between_those_O_Å": 2.96, "nearest_O's_metals": "Ga at 1.91 Å (4 O), Zn at 2.03 Å (4 O), Zn at 2.10 Å (4 O)", "Bader_charge_e": 0.49}], "trapped_electrons": {"of_the_highest_filled_level": "Ga with 3 O has 22% (and gains 0.83 e), Zn with 4 O has 5% (and gains 0.10 e)", "closest_of_those_metals": "Ga–Zn at 3.29 Å, against 3.36 in the perfect film"}}, "end_over_the_start_eV": {"r²SCAN": 0.98, "HSE06": 1.07, "DD-PBE0": 1.21, "HISS": 1.56, "HSE06, relaxed": 1.06}, "barrier_eV": {"r²SCAN": 1.19, "HSE06": 1.3, "DD-PBE0": 1.43, "HISS": 1.72, "HSE06, relaxed": 1.31}, "barrier's_range_across_methods": {"eV": 0.53, "percent_of_their_mean": 38}, "repeats": [{"method": "r²SCAN in VASP 6.6.1, with its usual PAW potentials (In_d, Ga_d, Zn, O and H), at 600 eV and at the same k-point and structures. Where a filled level lies within 0.5 eV of the conduction edge, the lower of a singlet and a triplet is taken. A charged cell's PBEsol start warns of BRMIX, as it begins from neutral atoms.", "barrier_eV": 1.09}], "zero-point_change_eV": -0.14, "rates": {"100 °C": {"prefactor_THz": 170.0, "log10_of_the_rate_per_second": {"r²SCAN": -1.8, "HSE06": -3.3, "DD-PBE0": -5.0, "HISS": -9.0, "HSE06, relaxed": -3.4}, "range_in_decades": 7.2, "H's_rate_over_D's": 2.2}, "250 °C": {"prefactor_THz": 60.0, "log10_of_the_rate_per_second": {"r²SCAN": 2.3, "HSE06": 1.2, "DD-PBE0": 0.0, "HISS": -2.8, "HSE06, relaxed": 1.2}, "range_in_decades": 5.1, "H's_rate_over_D's": 1.8}, "400 °C": {"prefactor_THz": 37.0, "log10_of_the_rate_per_second": {"r²SCAN": 4.7, "HSE06": 3.8, "DD-PBE0": 2.9, "HISS": 0.7, "HSE06, relaxed": 3.8}, "range_in_decades": 4.0, "H's_rate_over_D's": 1.6}}}, {"hop": "from H on metal to a hydroxyl", "saddles_on_the_way": 1, "H_moves_Å": [1.89], "film's_change": {"furthest_move": "Zn by 0.82 Å", "move_over_0.5_Å": "2 Zn and 1 O", "bonds_made": "2 Zn–O"}, "saddle": {"its_unstable_mode_moves_most": "H", "hydrogen": [{"nearest_O_Å": 1.37, "next_O_Å": 2.91, "between_those_O_Å": 3.33, "nearest_O's_metals": "Ga at 1.96 Å (4 O), Zn at 1.97 Å (4 O), Zn at 2.05 Å (4 O)", "its_metals": "Zn at 1.97 Å (3 O)", "Bader_charge_e": 0.05}], "atoms_within_3.5_Å_of_the_moving_H_xyz": "H 0.00 0.00 0.00; O -1.25 -0.29 -0.48; Zn 1.40 -1.20 0.69; Ga 1.85 1.22 -0.11; Zn -1.51 1.75 -0.51; Zn -1.06 -0.96 -2.32; O 0.12 2.69 -1.08; O 1.89 -2.03 -1.01; O -1.51 2.10 1.42; Ga -2.87 -1.02 0.32; O 3.08 -0.03 0.75; Zn 0.03 1.76 2.66; O 2.45 0.95 -1.90; Zn 0.83 1.89 -2.68", "imaginary_wavenumber_cm⁻¹": 1385}, "end": {"hydrogen_is": "a hydroxyl", "hydrogen": [{"nearest_O_Å": 0.984, "next_O_Å": 2.86, "between_those_O_Å": 3.07, "nearest_O's_metals": "Ga at 1.99 Å (4 O), Zn at 2.02 Å (4 O), Zn at 2.23 Å (5 O)", "Bader_charge_e": 0.54}], "trapped_electrons": {"of_the_highest_filled_level": "Ga with 3 O has 21% (and gains 0.72 e), Zn with 3 O has 11% (and gains 0.34 e), Zn with 4 O has 4% (and gains 0.08 e)", "closest_of_those_metals": "Ga–Zn at 2.53 Å, against 2.79 in the perfect film"}}, "end_over_the_start_eV": {"r²SCAN": 0.63, "HSE06": 0.67, "DD-PBE0": 0.74, "HISS": 0.96, "HSE06, relaxed": 0.67}, "barrier_eV": {"r²SCAN": 1.23, "HSE06": 1.32, "DD-PBE0": 1.44, "HISS": 1.71, "HSE06, relaxed": 1.33}, "barrier's_range_across_methods": {"eV": 0.48, "percent_of_their_mean": 34}, "zero-point_change_eV": -0.15, "rates": {"100 °C": {"prefactor_THz": 680.0, "log10_of_the_rate_per_second": {"r²SCAN": -1.8, "HSE06": -3.0, "DD-PBE0": -4.6, "HISS": -8.2, "HSE06, relaxed": -3.1}, "range_in_decades": 6.4, "H's_rate_over_D's": 5.8}, "250 °C": {"prefactor_THz": 110.0, "log10_of_the_rate_per_second": {"r²SCAN": 2.2, "HSE06": 1.3, "DD-PBE0": 0.2, "HISS": -2.4, "HSE06, relaxed": 1.3}, "range_in_decades": 4.6, "H's_rate_over_D's": 2.6}, "400 °C": {"prefactor_THz": 55.0, "log10_of_the_rate_per_second": {"r²SCAN": 4.5, "HSE06": 3.8, "DD-PBE0": 3.0, "HISS": 1.0, "HSE06, relaxed": 3.8}, "range_in_decades": 3.6, "H's_rate_over_D's": 2.0}}}, {"hop": "H moves among the metals", "saddles_on_the_way": 2, "H_moves_Å": [4.4], "film's_change": {"furthest_move": "Ga by 1.32 Å", "move_over_0.5_Å": "1 Ga and 2 Zn", "bonds_made": "3 Zn–O"}, "saddle": {"its_unstable_mode_moves_most": "H", "hydrogen": [{"nearest_O_Å": 2.189, "its_metals": "Ga at 1.57 Å (3 O), Zn at 1.88 Å (4 O)", "Bader_charge_e": -0.37}], "atoms_within_3.5_Å_of_the_moving_H_xyz": "H 0.00 0.00 0.00; Ga -1.31 0.21 -0.83; Zn 0.97 1.57 0.39; O 1.13 0.00 1.88; O -1.16 -1.88 0.28; O -0.78 2.14 -0.61; Zn -0.44 -1.24 2.00; O -1.25 -0.72 -2.42; O 2.46 1.09 -0.87; Zn 0.39 -3.02 -0.15; Zn -1.77 2.47 1.45; O 0.06 2.55 2.21; O 2.18 -2.57 0.61"}, "end": {"hydrogen_is": "H on metal", "hydrogen": [{"nearest_O_Å": 2.384, "its_metals": "Ga at 1.61 Å (3 O), Zn at 1.82 Å (4 O)", "Bader_charge_e": -0.44}]}, "end_over_the_start_eV": {"r²SCAN": 0.26, "HSE06": 0.29, "DD-PBE0": 0.32, "HISS": 0.43, "HSE06, relaxed": 0.29}, "barrier_eV": {"r²SCAN": 2.1, "HSE06": 2.23, "DD-PBE0": 2.37, "HISS": 2.68}, "barrier's_range_across_methods": {"eV": 0.59, "percent_of_their_mean": 25}, "notes": ["At the saddle, a run in relaxed HSE06 failed.", "It has no rates, as the start or the saddle has another imaginary mode, or the saddle none."]}]}], "note_on_the_runs": "A run of rough relaxations has up to four, with the time of all and the steps of the longest.", "run_times": ["rough r²SCAN relaxations of a search, in our DFT code, 9 runs (156 atoms): 415 to 1,977 s each on 4 vCPUs (AMD EPYC, Intel Xeon).", "rough r²SCAN bands, with their saddles and descents, in our DFT code, 15 runs (156 atoms): 461 to 3,447 s each on 8 vCPUs (AMD EPYC, Intel Xeon).", "rough r²SCAN bands, with their saddles and descents, in our DFT code, 10 runs (156 atoms): 959 to 3,383 s each on 4 vCPUs (AMD EPYC, Intel Xeon).", "r²SCAN saddle search and single point, in our DFT code, 3 runs (156 atoms): 211 to 630 s each on 8 vCPUs (AMD EPYC, Intel Xeon).", "single points in HSE06, DD-PBE0, HISS, with the search for lower states, in our DFT code, 6 runs (156 atoms): 37 to 56 s each on one H100.", "HSE06 saddle search and single point, in our DFT code, 2 runs (156 atoms): 24 to 29 s each on one H100.", "r²SCAN relaxation and single point, in our DFT code, 4 runs (156 atoms): 131 to 214 s each on 8 vCPUs (AMD EPYC, Intel Xeon).", "HSE06 relaxation and single point, in our DFT code, 3 runs (156 atoms): 24 to 29 s each on one H100.", "the whole cell's rough r²SCAN force constants, by finite differences, in our DFT code, 4 runs (156 atoms): 157 to 205 s each on one H100."]}